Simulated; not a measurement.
{"formula": "Ra4TeSe3", "space_group": "Pmmm", "property": "Bader charges", "method": {"name": "r²SCAN+rVV10, with Bader's analysis of the density", "program": "our DFT code", "known_error": "In our tests on over 100 crystals, our DFT code's and VASP's mean charges of an element differed by 0.01 e in the median, and by about 0.3 e at most, in perchlorates, where our DFT code's match a calculation with all the electrons."}, "notes": ["A Bader charge is not an oxidation state: in a salt it's usually smaller, and in an alloy it also counts how the atoms share the space.", "Our own script averages the atoms' charges, and gives any maximum of the density on a bond between two like atoms of a non-metal or metalloid to those atoms.", "The values leave out spin–orbit coupling.", "The remaining notes are on the crystal's structure and ground state.", "Nearly all the compounds of Ra from which the hull is built are copies of like elements' compounds, so a missing competing phase is likelier than usual.", "The gap in r²SCAN+rVV10 is typically 20 to 30% too narrow, by our tests.", "With spin–orbit coupling a gap in r²SCAN+rVV10 is usually too narrow, so it needn't be nearer the real one than the gap without."], "structure": {"cell": {"a": 4.878, "b": 6.926, "c": 9.782}, "sites": [["Ra", "1a", 0, 0, 0], ["Ra", "1c", 0, 0, 0.5], ["Ra", "2t", 0.5, 0.5, 0.2624], ["Te", "1e", 0, 0.5, 0], ["Se", "1g", 0, 0.5, 0.5], ["Se", "2s", 0.5, 0, 0.253]], "relaxed_in": "r²SCAN+rVV10", "starting_structure": "a guess, made by putting other elements into another crystal's structure, with its cell estimated from like compounds, by learned potentials and a fit to DFT's volumes"}, "values": {"mean_charges_e": {"Ra": 1.46, "Te": -1.42, "Se": -1.48}, "mean_basin_volumes_Å3": {"Ra": 33.8, "Te": 54.6, "Se": 46.8}}, "ground_state": {"method": "r²SCAN+rVV10", "program": "our DFT code", "energy_above_hull_meV_per_atom": 18, "magnetic_order": "none"}, "run_times": {"this_property": ["Our DFT code, r²SCAN+rVV10 single point with Bader charges (8 atoms, 120 k-points): 50 s on 4 vCPUs (Intel Xeon)."]}}